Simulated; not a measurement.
{"subject": "Diffusion of the W vacancy along the (211) twin boundary of WSi2 (C11b)", "series": ["Vacancies, alone or with a guest, diffusing along the (211) twin boundary of WSi2 (C11b), in which the moving element changes", "Diffusion of the W vacancy along grain boundaries of WSi2 (C11b), in which the boundary changes"], "method": "Plane-wave PAW r²SCAN, at a cutoff of 330 eV, with no spin–orbit coupling, zero-point energy, tunnelling or entropy. The periodic cell has 162 sites and one defect, 8.4 Å from its images. Its size is fixed, as are the atoms at its second boundary, 12.9 Å away. The perfect crystal's cell has 81 sites, and meshes that are about as dense. The perfect crystal's lowest form was also relaxed in r²SCAN in a cell of 432 sites. That changes its lowest energy by -0.06 eV in r²SCAN, -0.06 eV in PBEsol and -0.07 eV in RPBE, and the segregation energies count from there. The perfect crystal's barriers are still the smaller cell's. A learned potential proposed the defect's forms and the hops between them, some of several atoms at once, within about 4.5 Å of the boundary. An optimiser of ours then relaxed on r²SCAN's forces the forms that might be lowest, and the forms and saddles of the lowest routes, aiming at 0.03 eV/Å, on 4 k-points and with a Gaussian smearing of 0.25 eV. Those runs had no spin. For some lesser hop it found only a path that stays under the route's top, and no saddle. Hops in which atoms pass from site to site in a ring round the cell, or that take an antisite about half its width from the rest of the defect, were left out. Each relaxed hop was traced from end to end, in steps that move no atom by more than about 1 Å, so a short one may have no points but its ends and its top. No frequencies were calculated. Each energy is a single point on 27 k-points, with a search for lower electronic states, extrapolated from a smearing of 0.15 eV. There the program solves a few k-points and interpolates to the rest, and the search's trials take a coarser mesh. The other methods are such single points on r²SCAN's deciding structures, on 27 k-points, scaled to their own volume of WSi2: PBEsol (330 eV, lengths × 0.9988) and RPBE (330 eV, lengths × 1.011). Lengths, charges and moments are r²SCAN's. A route is a chain of hops that carries the defect on without end, at least partly along the named direction, and its migration barrier is its highest point over that defect's lowest form. Either element could hop into the vacancy, making antisites near it (up to three in the search's starts), so the defect is any such group that lacks one W atom, and it travels whole. Routes that need a second vacancy are left out. The clean boundary has the crystal's composition, and a strongly bound defect may mean that a real one doesn't. Each migration barrier counts from the lowest state in its own cell, so where the boundary binds the mover it can have a higher one than the crystal and still carry more.", "known_errors": "In random cases without a gap, a second search, twice as hard and on another potential, changed the easiest direction's value by 0.03 eV on average (2% of the mean value), and by over 0.1 eV in 4 of 32, and the other direction's by 0.02 eV on average (1% of the mean value), and by over 0.1 eV in 3 of 32. In tests, mostly of metals' grain boundaries, a new search in a cell of about twice the area changed the easiest direction's value by 0.15 eV on average (8% of the mean value), and by over 0.1 eV in 7 of 12, and the other direction's by 0.13 eV on average (6% of the mean value), and by over 0.1 eV in 3 of 11. One ordered boundary or interface at 0 K isn't a real one, which is more disordered and has many routes. In MoSi2 and WSi2 a defect's energy can converge slowly with the cell's size. So a weak binding's sign may differ at a lower coverage. ", "lab_check": "Too few measurements could be compared to pass or fail our migration barriers in conducting compounds. The mean error of r²SCAN was 1.56 eV for 3 loosely measured activation energies of guests in films of TiN (205% of their size, with all of ours too high). Such measurements disagree widely, and a film may have open gaps between its grains.", "clean_boundary": {"method": "r²SCAN", "crystal": "C11b", "disorientation_deg": 42.16, "energy_J_m2": 1.596, "excess_volume_A": 0.22, "work_of_separation_J_m2": 3.33, "roomiest_hole_radius_A": 2.23, "roomiest_hole_radius_in_the_bulk_A": 1.74, "repeat_in_coincidence_cells": 1, "found_by": "A search of 1,173 trials on interatomic potentials, ranked by the learned PET-MAD, varied the grains' slide, the boundary's number of atoms and its repeat, at the crystal's composition. r²SCAN relaxed the lowest candidates, and this is the lowest of those that ended soundly, or the simplest that ties with it."}, "doubts": ["Some of these results are doubtful; see the notes after them."], "in_the_perfect_crystal": [{"defect": "the W vacancy", "searched": {"PET-MAD": {"starts": 283, "forms": 233, "paths": 196}, "r²SCAN": {"forms": 7, "paths": 3, "further_tops_looked_at": 10}}, "forms": [{"form": "A", "emptiest_W_site_before_it_was_emptied": {"neighbours_A": {"Si": [2.61, 2.61, 2.61, 2.61, 2.61, 2.61, 2.61, 2.61, 2.61, 2.61], "W": [3.21, 3.21, 3.21, 3.21]}, "next_atom_beyond_those_A": 4.14, "Voronoi_volume_A3": 13.4}, "nearest_atom_to_that_site_now_A": 2.55, "over_the_lowest_form_eV": {"r²SCAN": 0.0}}, {"form": "B", "antisites": ["Si on W, 2.6 Å from the empty site"], "element_of_the_empty_site": "Si", "emptiest_Si_site_before_it_was_emptied": {"neighbours_A": {"Si": [2.58, 2.63, 2.63, 2.63, 2.63, 3.21, 3.21, 3.21, 3.21], "W": [2.61, 2.61, 2.61, 2.61, 2.61]}, "next_atom_beyond_those_A": 4.12, "Voronoi_volume_A3": 13.4}, "nearest_atom_to_that_site_now_A": 2.41, "over_the_lowest_form_eV": {"r²SCAN": 2.92}}, {"form": "C", "antisites": ["Si on W, 5.2 Å from the empty site"], "element_of_the_empty_site": "Si", "emptiest_Si_site_before_it_was_emptied": {"neighbours_A": {"Si": [2.58, 2.63, 2.63, 2.63, 2.63, 3.21, 3.21, 3.21, 3.21], "W": [2.61, 2.61, 2.61, 2.61, 2.61]}, "next_atom_beyond_those_A": 4.12, "Voronoi_volume_A3": 13.4}, "nearest_atom_to_that_site_now_A": 2.02, "over_the_lowest_form_eV": {"r²SCAN": 3.1}}, {"form": "D", "antisites": ["Si on W, 4.1 Å from the empty site"], "element_of_the_empty_site": "Si", "emptiest_Si_site_before_it_was_emptied": {"neighbours_A": {"Si": [2.58, 2.63, 2.63, 2.63, 2.63, 3.21, 3.21, 3.21, 3.21], "W": [2.61, 2.61, 2.61, 2.61, 2.61]}, "next_atom_beyond_those_A": 4.12, "Voronoi_volume_A3": 13.4}, "nearest_atom_to_that_site_now_A": 2.42, "over_the_lowest_form_eV": {"r²SCAN": 3.26}}, {"form": "E", "antisites": ["Si on W, 5.2 Å from the empty site"], "element_of_the_empty_site": "Si", "emptiest_Si_site_before_it_was_emptied": {"neighbours_A": {"Si": [2.58, 2.63, 2.63, 2.63, 2.63, 3.21, 3.21, 3.21, 3.21], "W": [2.61, 2.61, 2.61, 2.61, 2.61]}, "next_atom_beyond_those_A": 4.12, "Voronoi_volume_A3": 13.4}, "nearest_atom_to_that_site_now_A": 2.45, "over_the_lowest_form_eV": {"r²SCAN": 3.31}}, {"form": "F", "antisites": ["Si on W, 5.2 Å from the empty site"], "element_of_the_empty_site": "Si", "emptiest_Si_site_before_it_was_emptied": {"neighbours_A": {"Si": [2.58, 2.63, 2.63, 2.63, 2.63, 3.21, 3.21, 3.21, 3.21], "W": [2.61, 2.61, 2.61, 2.61, 2.61]}, "next_atom_beyond_those_A": 4.12, "Voronoi_volume_A3": 13.4}, "nearest_atom_to_that_site_now_A": 2.3, "over_the_lowest_form_eV": {"r²SCAN": 3.58}}, {"form": "G", "antisites": ["Si on W, 3.2 Å from the empty site"], "atoms_between_sites": ["W"], "element_of_the_empty_site": "W", "emptiest_W_site_before_it_was_emptied": {"neighbours_A": {"Si": [2.61, 2.61, 2.61, 2.61, 2.61, 2.61, 2.61, 2.61, 2.61, 2.61], "W": [3.21, 3.21, 3.21, 3.21]}, "next_atom_beyond_those_A": 4.14, "Voronoi_volume_A3": 13.4}, "nearest_atom_to_that_site_now_A": 2.01, "over_the_lowest_form_eV": {"r²SCAN": 5.17}}], "main_hops": [{"hop": 1, "between_forms": ["G", "G"], "atoms_that_move_A": [["Si", 2.16], ["Si", 2.16]], "Si_at_the_top": {"neighbours_A": {"Si": [2.35, 2.41, 2.47, 2.57, 2.81, 2.95], "W": [2.42, 2.58]}, "next_atom_beyond_those_A": 3.16, "Voronoi_volume_A3": 14.8, "Bader_charge_e": 0.05}, "top_over_its_two_ends_eV": {"r²SCAN": [0.4, 0.4]}, "top_over_the_lowest_form_eV": {"r²SCAN": 5.58}}, {"hop": 2, "between_forms": ["G", "C"], "atoms_that_move_A": [["W", 1.97], ["Si", 1.88], ["Si", 1.15]], "W_at_the_top": {"neighbours_A": {"Si": [2.36, 2.44, 2.5, 2.55, 2.59]}, "next_atom_beyond_those_A": 2.88, "Voronoi_volume_A3": 16.5, "Bader_charge_e": 0.17}, "top_over_its_two_ends_eV": {"r²SCAN": [1.23, 3.3]}, "top_over_the_lowest_form_eV": {"r²SCAN": 6.4}}], "lowest_route_in_any_direction": {"hops_in_a_repeat": 5, "repeat_A": 3.21, "highest_hop": 2, "migration_barrier_eV": {"r²SCAN": 6.4, "PBEsol": 6.02, "RPBE": 5.74}}}], "at_the_boundary": [{"defect": "the W vacancy", "searched": {"PET-MAD": {"starts": 787, "forms": 279, "paths": 856}, "r²SCAN": {"forms": 13, "paths": 8, "further_tops_looked_at": 15}}, "forms": [{"form": "A", "emptiest_W_site_before_it_was_emptied": {"height_A": 1.57, "neighbours_A": {"Si": [2.48, 2.57, 2.58, 2.58, 2.6, 2.61, 2.62, 2.63, 2.63]}, "next_atom_beyond_those_A": 3.14, "Voronoi_volume_A3": 14.1}, "nearest_atom_to_that_site_now_A": 2.16, "over_the_lowest_form_eV": {"r²SCAN": 0.0}}, {"form": "B", "emptiest_W_site_before_it_was_emptied": {"height_A": 0.0, "neighbours_A": {"Si": [2.47, 2.5, 2.65, 2.65, 2.67, 2.67, 2.7, 2.74, 2.74, 2.75]}, "next_atom_beyond_those_A": 3.27, "Voronoi_volume_A3": 14.5}, "nearest_atom_to_that_site_now_A": 2.13, "over_the_lowest_form_eV": {"r²SCAN": 0.03}}, {"form": "C", "emptiest_W_site_before_it_was_emptied": {"height_A": 1.57, "neighbours_A": {"Si": [2.48, 2.57, 2.58, 2.58, 2.6, 2.61, 2.62, 2.63, 2.63]}, "next_atom_beyond_those_A": 3.14, "Voronoi_volume_A3": 14.1}, "nearest_atom_to_that_site_now_A": 2.19, "over_the_lowest_form_eV": {"r²SCAN": 0.09}}, {"form": "D", "atoms_between_sites": ["Si"], "element_of_the_empty_site": "Si", "emptiest_Si_site_before_it_was_emptied": {"height_A": 0.0, "neighbours_A": {"Si": [2.4, 2.4, 2.57, 2.78, 2.78], "W": [2.47, 2.48, 2.48, 2.5]}, "next_atom_beyond_those_A": 3.38, "Voronoi_volume_A3": 13.2}, "nearest_atom_to_that_site_now_A": 1.81, "over_the_lowest_form_eV": {"r²SCAN": 0.43}}, {"form": "E", "atoms_between_sites": ["Si", "Si"], "element_of_the_empty_site": "Si", "emptiest_Si_site_before_it_was_emptied": {"height_A": 1.21, "neighbours_A": {"Si": [2.43, 2.51, 2.62, 2.67, 2.73], "W": [2.48, 2.6, 2.61, 2.67]}, "next_atom_beyond_those_A": 3.06, "Voronoi_volume_A3": 13.9}, "nearest_atom_to_that_site_now_A": 1.91, "host_atoms_well_off_their_sites": 1, "over_the_lowest_form_eV": {"r²SCAN": 0.77}}, {"form": "F", "atoms_between_sites": ["Si"], "element_of_the_empty_site": "Si", "emptiest_Si_site_before_it_was_emptied": {"height_A": 1.21, "neighbours_A": {"Si": [2.43, 2.51, 2.62, 2.67, 2.73], "W": [2.48, 2.6, 2.61, 2.67]}, "next_atom_beyond_those_A": 3.06, "Voronoi_volume_A3": 13.9}, "nearest_atom_to_that_site_now_A": 2.26, "over_the_lowest_form_eV": {"r²SCAN": 0.88}}, {"form": "G", "atoms_between_sites": ["Si"], "element_of_the_empty_site": "Si", "emptiest_Si_site_before_it_was_emptied": {"height_A": 1.99, "neighbours_A": {"Si": [2.4, 2.58, 2.62, 2.63, 2.64], "W": [2.58, 2.6, 2.61, 2.63, 2.65]}, "next_atom_beyond_those_A": 3.23, "Voronoi_volume_A3": 13.4}, "nearest_atom_to_that_site_now_A": 1.97, "over_the_lowest_form_eV": {"r²SCAN": 0.97}}, {"form": "H", "emptiest_W_site_before_it_was_emptied": {"height_A": 1.57, "neighbours_A": {"Si": [2.48, 2.57, 2.58, 2.58, 2.6, 2.61, 2.62, 2.63, 2.63]}, "next_atom_beyond_those_A": 3.14, "Voronoi_volume_A3": 14.1}, "nearest_atom_to_that_site_now_A": 1.7, "host_atoms_well_off_their_sites": 1, "over_the_lowest_form_eV": {"r²SCAN": 2.15}}, {"form": "I", "emptiest_W_site_before_it_was_emptied": {"height_A": 1.57, "neighbours_A": {"Si": [2.48, 2.57, 2.58, 2.58, 2.6, 2.61, 2.62, 2.63, 2.63]}, "next_atom_beyond_those_A": 3.14, "Voronoi_volume_A3": 14.1}, "nearest_atom_to_that_site_now_A": 2.01, "host_atoms_well_off_their_sites": 3, "over_the_lowest_form_eV": {"r²SCAN": 2.26}}, {"form": "J", "atoms_between_sites": ["Si", "Si", "W"], "element_of_the_empty_site": "Si", "emptiest_Si_site_before_it_was_emptied": {"height_A": 1.99, "neighbours_A": {"Si": [2.4, 2.58, 2.62, 2.63, 2.64], "W": [2.58, 2.6, 2.61, 2.63, 2.65]}, "next_atom_beyond_those_A": 3.23, "Voronoi_volume_A3": 13.4}, "nearest_atom_to_that_site_now_A": 1.76, "host_atoms_well_off_their_sites": 3, "over_the_lowest_form_eV": {"r²SCAN": 2.52}}, {"form": "K", "atoms_between_sites": ["Si", "Si", "W"], "element_of_the_empty_site": "Si", "emptiest_Si_site_before_it_was_emptied": {"height_A": 0.0, "neighbours_A": {"Si": [2.4, 2.4, 2.57, 2.78, 2.78], "W": [2.47, 2.48, 2.48, 2.5]}, "next_atom_beyond_those_A": 3.38, "Voronoi_volume_A3": 13.2}, "nearest_atom_to_that_site_now_A": 2.22, "host_atoms_well_off_their_sites": 3, "over_the_lowest_form_eV": {"r²SCAN": 2.79}}], "main_hops": [{"hop": 1, "between_forms": ["I", "J"], "atoms_that_move_A": [["Si", 1.71], ["Si", 1.49]], "Si_at_the_top": {"height_A": 1.25, "neighbours_A": {"W": [2.45, 2.61], "Si": [2.46, 2.6, 2.67, 2.7, 2.91]}, "next_atom_beyond_those_A": 3.11, "Voronoi_volume_A3": 17.2, "Bader_charge_e": 0.02}, "top_over_its_two_ends_eV": {"r²SCAN": [0.43, 0.17]}, "top_over_the_lowest_form_eV": {"r²SCAN": 2.69}}, {"hop": 2, "between_forms": ["J", "K"], "atoms_that_move_A": [["Si", 1.63]], "Si_at_the_top": {"height_A": 1.58, "neighbours_A": {"Si": [2.39, 2.4], "W": [2.52, 2.54, 2.57]}, "next_atom_beyond_those_A": 2.88, "Voronoi_volume_A3": 15.6, "Bader_charge_e": -0.08}, "top_over_its_two_ends_eV": {"r²SCAN": [0.37, 0.09]}, "top_over_the_lowest_form_eV": {"r²SCAN": 2.88}}, {"hop": 3, "between_forms": ["K", "A"], "atoms_that_move_A": [["Si", 2.22], ["Si", 1.78], ["W", 1.6]], "Si_at_the_top": {"height_A": 0.64, "neighbours_A": {"W": [2.35, 2.37, 2.46], "Si": [2.41, 2.54, 2.67]}, "next_atom_beyond_those_A": 3.22, "Voronoi_volume_A3": 15.5, "Bader_charge_e": -0.04}, "top_over_its_two_ends_eV": {"r²SCAN": [0.42, 3.22]}, "top_over_the_lowest_form_eV": {"r²SCAN": 3.22}}, {"hop": 4, "between_forms": ["I", "A"], "atoms_that_move_A": [["Si", 3.47], ["W", 3.34], ["Si", 1.01]], "Si_at_the_top": {"height_A": 1.32, "neighbours_A": {"Si": [2.33, 2.37, 2.42], "W": [2.34, 2.6]}, "next_atom_beyond_those_A": 3.02, "Voronoi_volume_A3": 15.2, "Bader_charge_e": -0.11}, "top_over_its_two_ends_eV": {"r²SCAN": [1.41, 3.67]}, "top_over_the_lowest_form_eV": {"r²SCAN": 3.67}}], "lowest_route_along_[1-20]": {"hops_in_a_repeat": 4, "repeat_A": {"[1-20]": 2.15, "[21-5]": 3.97}, "highest_hop": 4, "migration_barrier_eV": {"r²SCAN": 3.67, "PBEsol": 3.47, "RPBE": 3.28}}, "lowest_route_along_[21-5]": {"hops_in_a_repeat": 4, "repeat_A": {"[1-20]": 2.15, "[21-5]": 3.97}, "highest_hop": 4, "migration_barrier_eV": {"r²SCAN": 3.67, "PBEsol": 3.47, "RPBE": 3.28}}}], "result": {"in the perfect crystal": {"migration_barrier_eV": {"r²SCAN": 6.4, "PBEsol": 6.02, "RPBE": 5.74}}, "along [1-20]": {"migration_barrier_eV": {"r²SCAN": 3.67, "PBEsol": 3.47, "RPBE": 3.28}}, "along [21-5]": {"migration_barrier_eV": {"r²SCAN": 3.67, "PBEsol": 3.47, "RPBE": 3.28}}, "segregation_energy_eV_negative_if_bound": {"r²SCAN": -0.48, "PBEsol": -0.37, "RPBE": -0.35}, "with_the_segregation_energy_counted": {"about": "That difference plus the segregation energy is the change in the activation energy of the flux that this defect carries, while it's dilute and in equilibrium with the perfect crystal. A strongly bound one soon fills its sites, and then gains less. Another defect may carry more."}, "log10_rates": {"about": "The common logarithm of (kT/h) exp(−E/kT), per second, with that migration barrier as E. The prefactor is assumed, and entropies and correlation are left out, so it may be off by a few powers of ten. It's for a defect that is already there.", "at_100_C": {"easiest direction": {"r²SCAN": -36.7, "PBEsol": -34.0, "RPBE": -31.4, "spread": 5.3}, "perfect crystal": {"r²SCAN": -73.5, "PBEsol": -68.4, "RPBE": -64.6, "spread": 8.9}}, "at_400_C": {"easiest direction": {"r²SCAN": -14.3, "PBEsol": -12.8, "RPBE": -11.4, "spread": 2.9}, "perfect crystal": {"r²SCAN": -34.8, "PBEsol": -31.9, "RPBE": -29.8, "spread": 5.0}}}}, "structures": {"of": "the W vacancy, at the boundary, relaxed in r²SCAN", "cell_A": [[9.3358, 3.9674, 0.0], [-2.8725, 7.9348, 0.0], [0.0, 0.0, 25.8618]], "boundary_at_z_A": 12.93, "symbols": "Si Si Si Si Si Si Si Si Si Si Si Si Si Si Si Si Si Si W W W W W W W W W Si Si Si Si Si Si Si Si Si Si Si Si Si Si Si Si Si Si Si Si Si Si Si Si Si Si Si Si Si Si Si Si Si Si Si Si Si Si Si Si Si Si Si Si Si Si Si Si Si Si Si Si Si Si Si Si Si Si Si Si Si Si Si Si Si Si Si Si Si Si Si Si Si Si Si Si Si Si Si Si Si Si Si Si Si Si Si Si Si Si W W W W W W W W W W W W W W W W W W W W W W W W W W W W W W W W W W W W W W W W W W W W", "lowest_form_A": [[1.05, 0.14, 0.0], [3.85, -2.56, 0.0], [2.86, 1.69, 1.21], [5.04, 0.48, 1.99], [5.04, 0.48, 23.87], [2.86, 1.69, 24.65], [3.21, 4.11, 0.0], [6.0, 1.41, 0.0], [5.01, 5.66, 1.21], [7.2, 4.45, 1.99], [7.2, 4.45, 23.87], [5.01, 5.66, 24.65], [5.36, 8.08, 0.0], [8.16, 5.38, 0.0], [7.16, 9.62, 1.21], [9.35, 8.41, 1.99], [9.35, 8.41, 23.87], [7.16, 9.62, 24.65], [5.83, -1.08, 0.0], [2.89, -0.89, 1.57], [2.89, -0.89, 24.29], [7.98, 2.88, 0.0], [5.04, 3.08, 1.57], [5.04, 3.08, 24.29], [10.14, 6.85, 0.0], [7.2, 7.05, 1.57], [7.2, 7.05, 24.29], [5.07, -2.06, 2.45], [2.14, 0.74, 3.43], [4.32, 2.18, 3.87], [4.32, -2.95, 4.85], [1.46, 2.44, 5.28], [3.61, 1.27, 6.24], [3.62, -1.27, 6.72], [5.74, -2.42, 7.7], [2.89, 2.95, 8.1], [2.89, -2.17, 9.07], [5.02, -0.65, 9.7], [2.17, 2.04, 10.51], [2.27, -0.44, 10.96], [4.33, -1.71, 11.73], [6.31, -0.22, 13.43], [3.46, 2.36, 12.72], [4.28, -1.68, 14.1], [2.12, -0.47, 14.91], [2.09, 2.07, 15.33], [5.02, -0.77, 16.37], [2.84, -2.18, 16.78], [2.86, 2.95, 17.75], [5.72, -2.45, 18.2], [3.58, -1.27, 19.16], [3.57, 1.27, 19.62], [1.43, 2.44, 20.59], [4.29, -2.95, 21.02], [4.31, 2.17, 22.0], [2.13, 0.74, 22.43], [5.06, -2.06, 23.41], [7.22, 1.9, 2.45], [4.29, 4.71, 3.43], [6.48, 6.14, 3.87], [6.47, 1.01, 4.86], [3.61, 6.41, 5.27], [5.76, 5.23, 6.24], [5.76, 2.7, 6.72], [7.91, 1.53, 7.65], [5.04, 6.91, 8.1], [5.05, 1.75, 9.08], [7.25, 3.22, 9.5], [4.26, 6.05, 10.51], [4.31, 3.54, 10.94], [6.57, 2.27, 11.71], [8.3, 3.81, 12.95], [5.53, 6.49, 12.9], [6.4, 2.3, 14.08], [4.24, 3.47, 14.87], [4.26, 6.01, 15.38], [7.18, 3.21, 16.34], [5.0, 1.79, 16.79], [5.01, 6.91, 17.76], [7.88, 1.52, 18.2], [5.73, 2.7, 19.16], [5.73, 5.23, 19.62], [3.59, 6.4, 20.59], [6.45, 1.01, 21.02], [6.46, 6.14, 22.0], [4.28, 4.71, 22.43], [7.21, 1.9, 23.41], [9.38, 5.87, 2.45], [6.45, 8.68, 3.43], [8.64, 10.11, 3.87], [8.63, 4.99, 4.84], [5.77, 10.38, 5.27], [7.92, 9.2, 6.24], [7.92, 6.67, 6.7], [10.07, 5.5, 7.67], [7.21, 10.88, 8.1], [7.21, 5.76, 9.07], [9.39, 7.18, 9.51], [6.48, 10.01, 10.49], [6.48, 7.46, 10.93], [8.67, 6.25, 11.71], [10.48, 7.77, 12.97], [7.65, 10.5, 12.89], [8.61, 6.24, 14.14], [6.46, 7.44, 14.92], [6.41, 9.99, 15.36], [9.34, 7.19, 16.34], [7.16, 5.75, 16.79], [7.17, 10.88, 17.76], [10.03, 5.49, 18.19], [7.89, 6.66, 19.16], [7.88, 9.2, 19.62], [5.74, 10.37, 20.59], [8.6, 4.98, 21.02], [8.62, 10.11, 22.0], [6.44, 8.68, 22.43], [9.37, 5.87, 23.41], [2.15, 3.31, 2.96], [4.32, -0.4, 4.34], [1.46, -0.12, 5.78], [5.76, 0.13, 7.16], [2.9, 0.4, 8.6], [5.06, -3.32, 9.98], [1.32, 1.1, 12.94], [4.28, 0.89, 14.53], [5.01, -3.31, 15.88], [2.85, 0.39, 17.27], [5.73, 0.13, 18.69], [1.43, -0.13, 20.09], [4.3, -0.4, 21.52], [2.14, 3.31, 22.9], [4.3, 7.28, 2.96], [6.47, 3.57, 4.34], [3.61, 3.84, 5.78], [7.91, 4.1, 7.16], [5.04, 4.34, 8.63], [7.23, 0.66, 9.94], [6.49, 4.84, 11.36], [3.51, 5.05, 12.94], [6.42, 4.85, 14.51], [7.16, 0.64, 15.84], [5.01, 4.35, 17.27], [7.88, 4.09, 18.69], [3.58, 3.83, 20.09], [6.46, 3.57, 21.52], [4.29, 7.28, 22.9], [6.46, 11.25, 2.96], [8.63, 7.54, 4.34], [5.77, 7.8, 5.77], [10.07, 8.07, 7.16], [7.2, 8.33, 8.59], [9.37, 4.63, 9.96], [2.17, -3.1, 11.36], [5.68, 8.99, 12.95], [8.58, 8.82, 14.49], [9.32, 4.61, 15.88], [7.16, 8.33, 17.27], [10.04, 8.06, 18.69], [5.74, 7.8, 20.09], [8.61, 7.54, 21.52], [6.45, 11.24, 22.9]], "top_of_the_easiest_route_A": [[1.05, 0.14, 0.0], [3.85, -2.56, 0.0], [2.86, 1.69, 1.21], [5.04, 0.48, 1.99], [5.04, 0.48, 23.87], [2.86, 1.69, 24.65], [3.21, 4.11, 0.0], [6.0, 1.41, 0.0], [5.01, 5.66, 1.21], [7.2, 4.45, 1.99], [7.2, 4.45, 23.87], [5.01, 5.66, 24.65], [5.36, 8.08, 0.0], [8.16, 5.38, 0.0], [7.16, 9.62, 1.21], [9.35, 8.41, 1.99], [9.35, 8.41, 23.87], [7.16, 9.62, 24.65], [5.83, -1.08, 0.0], [2.89, -0.89, 1.57], [2.89, -0.89, 24.29], [7.98, 2.88, 0.0], [5.04, 3.08, 1.57], [5.04, 3.08, 24.29], [10.14, 6.85, 0.0], [7.2, 7.05, 1.57], [7.2, 7.05, 24.29], [5.06, -2.06, 2.44], [2.13, 0.75, 3.43], [4.32, 2.18, 3.86], [4.3, -2.94, 4.83], [1.44, 2.46, 5.27], [3.6, 1.29, 6.22], [3.59, -1.25, 6.68], [5.75, -2.42, 7.62], [2.87, 2.96, 8.07], [2.85, -2.14, 9.06], [5.02, -0.77, 9.4], [2.13, 2.06, 10.5], [2.14, -0.43, 10.95], [4.34, -1.94, 11.82], [6.49, -0.3, 13.55], [3.46, 2.4, 12.71], [4.3, -1.68, 14.15], [2.16, -0.48, 14.93], [2.11, 2.04, 15.35], [5.03, -0.79, 16.39], [2.85, -2.21, 16.79], [2.87, 2.92, 17.76], [5.74, -2.48, 18.21], [3.59, -1.29, 19.17], [3.59, 1.25, 19.63], [1.44, 2.42, 20.6], [4.3, -2.97, 21.02], [4.31, 2.16, 22.0], [2.13, 0.73, 22.44], [5.06, -2.07, 23.42], [7.22, 1.91, 2.44], [4.29, 4.72, 3.42], [6.48, 6.16, 3.86], [6.46, 1.03, 4.83], [3.61, 6.43, 5.25], [5.76, 5.26, 6.2], [5.77, 2.73, 6.7], [7.87, 1.58, 7.69], [5.02, 6.94, 8.09], [5.04, 1.81, 9.01], [6.99, 3.34, 9.97], [4.29, 6.1, 10.48], [4.36, 3.71, 10.79], [5.22, 0.2, 11.61], [8.18, 3.7, 12.4], [5.7, 6.29, 12.66], [6.6, 2.25, 14.3], [4.26, 3.42, 14.9], [4.31, 5.94, 15.39], [7.22, 3.2, 16.4], [5.02, 1.76, 16.81], [5.04, 6.87, 17.78], [7.91, 1.5, 18.24], [5.75, 2.67, 19.18], [5.74, 5.21, 19.64], [3.6, 6.39, 20.6], [6.46, 1.0, 21.03], [6.47, 6.13, 22.01], [4.28, 4.7, 22.44], [7.22, 1.9, 23.42], [9.37, 5.88, 2.45], [6.44, 8.69, 3.42], [8.63, 10.12, 3.86], [8.61, 5.0, 4.86], [5.76, 10.39, 5.26], [7.89, 9.22, 6.24], [7.89, 6.69, 6.71], [10.03, 5.52, 7.65], [7.14, 10.91, 8.13], [7.18, 5.7, 9.04], [9.37, 7.22, 9.51], [6.4, 10.04, 10.49], [6.46, 7.54, 10.93], [8.82, 6.4, 11.76], [10.56, 7.71, 13.25], [7.6, 10.52, 12.97], [8.56, 6.12, 14.08], [6.47, 7.38, 14.87], [6.43, 9.97, 15.38], [9.33, 7.15, 16.34], [7.17, 5.72, 16.79], [7.19, 10.86, 17.77], [10.04, 5.47, 18.2], [7.9, 6.64, 19.16], [7.9, 9.18, 19.63], [5.76, 10.36, 20.6], [8.61, 4.97, 21.03], [8.62, 10.1, 22.0], [6.44, 8.67, 22.44], [9.37, 5.87, 23.42], [2.14, 3.32, 2.95], [4.31, -0.39, 4.33], [1.46, -0.11, 5.79], [5.74, 0.15, 7.13], [2.86, 0.42, 8.61], [5.06, -3.3, 9.9], [1.38, 1.11, 12.94], [4.32, 0.86, 14.55], [5.02, -3.34, 15.88], [2.87, 0.37, 17.29], [5.75, 0.1, 18.71], [1.44, -0.15, 20.1], [4.31, -0.41, 21.53], [2.14, 3.3, 22.91], [4.3, 7.29, 2.94], [6.46, 3.58, 4.33], [3.6, 3.86, 5.75], [7.91, 4.13, 7.12], [5.03, 4.4, 8.52], [7.17, 0.69, 9.95], [5.88, 2.4, 12.08], [3.55, 4.98, 12.95], [6.42, 4.78, 14.48], [7.2, 0.56, 15.92], [5.04, 4.32, 17.29], [7.9, 4.07, 18.71], [3.59, 3.81, 20.1], [6.46, 3.55, 21.53], [4.3, 7.27, 22.91], [6.46, 11.26, 2.96], [8.62, 7.55, 4.34], [5.75, 7.84, 5.76], [10.04, 8.09, 7.16], [7.16, 8.32, 8.61], [9.3, 4.64, 10.02], [8.6, 8.88, 11.34], [5.71, 8.98, 12.94], [8.59, 8.8, 14.51], [9.34, 4.59, 15.92], [7.17, 8.3, 17.28], [10.05, 8.04, 18.7], [5.75, 7.78, 20.11], [8.62, 7.52, 21.52], [6.45, 11.24, 22.91]]}, "notes_on_the_results": {"doubts": ["For the W vacancy, at the boundary: in this narrow cell it can travel through its periodic image, by a closed row of displaced atoms or by leaving a part of itself behind, which is no lone defect's route. Such forms, and the hops whose proposed paths do so, were set aside. ", "For the W vacancy, at the boundary: its highest hop along [1-20] moves 3 atoms at once, by 7.8 Å in all, in a cell only 8.4 Å wide, so its barrier may depend on that width.", "For the W vacancy, at the boundary: its highest hop along [21-5] moves 3 atoms at once, by 7.8 Å in all, in a cell only 8.4 Å wide, so its barrier may depend on that width."]}, "run_times": ["search for forms and paths on the learned potential PET-MAD, 3 runs (161 atoms): 2,403 to 8,225 s each on 16 vCPUs (AMD EPYC, Intel Xeon).", "r²SCAN relaxations of forms, paths and saddles in the DFT code, 42 runs (80 to 161 atoms): 91 to 3,763 s each on 8 vCPUs (AMD EPYC, AMD EPYC 9755, Intel Xeon).", "search for forms and paths on the learned potential PET-MAD, 23 runs (80 to 161 atoms): 4 to 2,043 s each on 8 vCPUs (AMD EPYC, Intel Xeon).", "r²SCAN single point, with a search for lower electronic states, in the DFT code, 12 runs (161 atoms): 299 to 750 s each on 16 vCPUs (AMD EPYC, Intel Xeon).", "r²SCAN single point, with a search for lower electronic states, in the DFT code, 5 runs (161 to 432 atoms): 26 to 53 s each on one H100.", "PBEsol stresses of the perfect crystal, for its lattice, in the DFT code (3 atoms): 22 s on 16 vCPUs (AMD EPYC).", "PBEsol single point, with a search for lower electronic states, in the DFT code, 2 runs (161 atoms): 237 to 308 s each on 16 vCPUs (Intel Xeon).", "PBEsol single point, with a search for lower electronic states, in the DFT code, 3 runs (161 to 432 atoms): 16 to 39 s each on one H100.", "RPBE stresses of the perfect crystal, for its lattice, in the DFT code (3 atoms): 25 s on 16 vCPUs (AMD EPYC).", "RPBE single point, with a search for lower electronic states, in the DFT code, 2 runs (161 atoms): 251 to 648 s each on 16 vCPUs (Intel Xeon).", "RPBE single point, with a search for lower electronic states, in the DFT code, 4 runs (161 to 432 atoms): 17 to 31 s each on one H100.", "r²SCAN single point, with a search for lower electronic states, in the DFT code (162 atoms): 24 s on one H200.", "PBEsol single point, with a search for lower electronic states, in the DFT code (162 atoms): 15 s on one H200.", "r²SCAN single point, with a search for lower electronic states, in the DFT code, 11 runs (80 to 81 atoms): 178 to 277 s each on 8 vCPUs (AMD EPYC).", "PBEsol single point, with a search for lower electronic states, in the DFT code, 4 runs (80 to 81 atoms): 87 to 195 s each on 8 vCPUs (AMD EPYC, Intel Xeon).", "RPBE single point, with a search for lower electronic states, in the DFT code, 4 runs (80 to 81 atoms): 119 to 205 s each on 8 vCPUs (AMD EPYC, Intel Xeon).", "r²SCAN relaxation (80 atoms): 33 s on 8 vCPUs (AMD EPYC).", "r²SCAN relaxation (431 atoms): 22 s on one H100."]}